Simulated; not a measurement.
{"formula": "RbGaGeS4", "space_group": "P2_1", "property": "Bader charges", "method": {"name": "r²SCAN+rVV10, with Bader's analysis of the density", "program": "our DFT code", "known_error": "In our tests on over 100 crystals, our DFT code's and VASP's mean charges of an element differed by 0.01 e in the median, and by about 0.3 e at most, in perchlorates, where our DFT code's match a calculation with all the electrons."}, "notes": ["Sites are numbered by element in the order of the structure's list, and are given only where an element's atoms differ by 0.05 e or more.", "A Bader charge is not an oxidation state: in a salt it's usually smaller, and in an alloy it also counts how the atoms share the space.", "Our own script averages the atoms' charges, and gives any maximum of the density on a bond between two like atoms of a non-metal or metalloid to those atoms.", "The remaining notes are on the crystal's structure and ground state.", "The gap in r²SCAN+rVV10 is typically 20 to 30% too narrow, by our tests."], "structure": {"cell": {"a": 6.863, "b": 16.186, "c": 7.325, "beta": 112.23}, "sites": [["Rb", "2a", 0.0214, 0, 0.1705], ["Rb", "2a", 0.4588, 0.7962, 0.816], ["Ga", "2a", 0.0875, 0.6717, 0.2851], ["Ga", "2a", 0.3342, 0.4841, 0.4766], ["Ge", "2a", 0.1784, 0.3184, 0.5387], ["Ge", "2a", 0.4174, 0.1232, 0.7342], ["S", "2a", 0.0862, 0.8085, 0.361], ["S", "2a", 0.09, 0.3932, 0.2651], ["S", "2a", 0.2239, 0.6006, 0.566], ["S", "2a", 0.241, 0.1345, 0.9294], ["S", "2a", 0.2631, 0.6643, 0.0762], ["S", "2a", 0.282, 0.1981, 0.4555], ["S", "2a", 0.3959, 0.9942, 0.6311], ["S", "2a", 0.4315, 0.3964, 0.7473]], "relaxed_in": "r²SCAN+rVV10", "starting_structure": "a guess, made by putting other elements into another crystal's structure, and relaxing or resizing it with learned potentials"}, "values": {"mean_charges_e": {"Rb": 0.85, "Ga": 1.31, "Ge": 1.44, "S": -0.9}, "charges_of_unlike_sites_e": {"S1": -0.9, "S2": -0.94, "S3": -0.95, "S4": -0.9, "S5": -0.9, "S6": -0.81, "S7": -0.89, "S8": -0.93}, "mean_basin_volumes_Å3": {"Rb": 28.9, "Ga": 12.4, "Ge": 12.7, "S": 33.5}}, "ground_state": {"method": "r²SCAN+rVV10", "program": "our DFT code", "energy_above_hull_meV_per_atom": 0, "magnetic_order": "none"}, "run_times": {"this_property": ["Our DFT code, r²SCAN+rVV10 single point with Bader charges (28 atoms, 60 k-points): 23 s on 16 vCPUs (AMD EPYC)."]}}